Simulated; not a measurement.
{"series": "Local modes of O_F–O_F in fluorite CaF₂, by charge", "what_changes": "the charge", "about": "These values are gathered from the members' own records, and the series may have further members that aren't given here. A pair of members is compared in the methods that have both. The methods disagree on it if two put it in opposite orders, each by more than any stated margin, and it's otherwise too close to tell if one is within that margin. Signs are counted likewise. A percentage is null where the mean size is within the margin. Agreement between methods doesn't show that they're right.", "quantities": [{"quantity": "the harmonic wavenumber of the highest local vibrational mode of the defect's light atoms and their neighbours, in cm⁻¹", "methods_and_checks": ["Plane-wave PAW DFT in VASP, by finite displacements, in cells of 64 to 224 sites. Each method relaxes the defect itself, on one fixed lattice. A mode counts as local only outside the host's phonon bands, so a defect with none may still vibrate faster than one whose mode lies in a gap between them. Another method's value is for the mode that is highest in r²SCAN, though it may not be that method's own highest. It's r²SCAN's value times their ratio, which may be from a smaller cell or fewer k-points. A small v is a vacancy. For modes of heavier atoms, r²SCAN passed a check against 45 measured lines in semiconductors, with none in an oxide. It found no mode for one. Its harmonic values of the rest were 2.0% off on average and 9% at worst, and its changes between defects in one host were 8% off, with the right sign in 269 of the 270 that were over 3%. HSE06 was about 2% off, and PBEsol and RPBE 3 to 4% too low."], "members": [{"member": "0", "note": "In r²SCAN it lies 83% above the host's phonon bands. The light atom with the largest share is O (50%), which is nearest to O at 1.53 Å and Ca at 2.25 Å.", "r²SCAN": 803.0, "HSE06": 872.0, "PBEsol": 818.0, "RPBE": 782.0}, {"member": "+1", "note": "In r²SCAN it lies 169% above the host's phonon bands. The light atom with the largest share is O (50%), which is nearest to O at 1.34 Å and Ca at 2.31 Å.", "r²SCAN": 1184.0, "HSE06": 1282.0, "PBEsol": 1177.0, "RPBE": 1141.0}, {"member": "+2", "note": "In r²SCAN it lies 246% above the host's phonon bands. The light atom with the largest share is O (50%), which is nearest to O at 1.22 Å and Ca at 2.54 Å.", "r²SCAN": 1519.0, "HSE06": 1684.0, "PBEsol": 1461.0}], "agreement": {"margin": 10.0, "all methods": {"on_each_member's_sign": {"agree": 3, "disagree": 0}, "on_each_pair's_order": {"agree": 3, "disagree": 0}}, "HSE06 against r²SCAN": {"on_each_member's_sign": {"agree": 3, "disagree": 0}, "on_each_pair's_order": {"agree": 3, "disagree": 0}, "mean_difference": 111.0, "mean_absolute_difference_as_percent_of_the_mean_size": 9.5, "mean_absolute_difference_in_changes_between_members_as_percent_of_their_mean_size": 13.4}, "PBEsol against r²SCAN": {"on_each_member's_sign": {"agree": 3, "disagree": 0}, "on_each_pair's_order": {"agree": 3, "disagree": 0}, "mean_difference": -16.7, "mean_absolute_difference_as_percent_of_the_mean_size": 2.3, "mean_absolute_difference_in_changes_between_members_as_percent_of_their_mean_size": 10.2}, "RPBE against r²SCAN": {"on_each_member's_sign": {"agree": 2, "disagree": 0}, "on_each_pair's_order": {"agree": 1, "disagree": 0}, "mean_difference": -32.0, "mean_absolute_difference_as_percent_of_the_mean_size": 3.2, "mean_absolute_difference_in_changes_between_members_as_percent_of_their_mean_size": 5.8}}}]}